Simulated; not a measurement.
{"formula": "Ba2GeS3F2", "space_group": "Pnma", "property": "Bader charges", "method": {"name": "r²SCAN, with Bader's analysis of the density", "program": "our DFT code", "known_error": "In our tests on over 100 crystals, our DFT code's and VASP's mean charges of an element differed by 0.01 e in the median, and by about 0.3 e at most, in perchlorates, where our DFT code's match a calculation with all the electrons."}, "notes": ["Sites are numbered by element in the order of the structure's list, and are given only where an element's atoms differ by 0.05 e or more.", "A Bader charge is not an oxidation state: in a salt it's usually smaller, and in an alloy it also counts how the atoms share the space.", "Our own script averages the atoms' charges, and gives any maximum of the density on a bond between two like atoms of a non-metal or metalloid to those atoms.", "The remaining notes are on the crystal's structure and ground state.", "The gap in r²SCAN is typically 20 to 30% too narrow, by our tests."], "structure": {"cell": {"a": 6.12, "b": 18.855, "c": 6.389}, "sites": [["Ba", "8d", 0.2467, 0.0786, 0.0035], ["Ge", "4c", 0.3378, 0.25, 0.4035], ["S", "4c", 0.2163, 0.25, 0.0664], ["S", "8d", 0.2451, 0.1458, 0.5197], ["F", "8d", 0.0011, 0.0014, 0.7472]], "relaxed_in": "r²SCAN", "starting_structure": "a guess, made by putting other elements into another crystal's structure, and relaxing or resizing it with learned potentials"}, "values": {"mean_charges_e": {"Ba": 1.62, "Ge": 1.43, "S": -0.99, "F": -0.85}, "charges_of_unlike_sites_e": {"S1": -0.88, "S2": -1.04}, "mean_basin_volumes_Å3": {"Ba": 24.5, "Ge": 13.2, "S": 30.8, "F": 14.9}}, "ground_state": {"method": "r²SCAN", "program": "our DFT code", "energy_above_hull_meV_per_atom": 0, "magnetic_order": "none"}, "run_times": {"this_property": ["Our DFT code, r²SCAN single point with Bader charges (32 atoms, 60 k-points): 19 s on 16 vCPUs (AMD EPYC)."]}}